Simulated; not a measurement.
{"reaction": "Pt(CH3)2(cod) + CH3SH → Pt(CH3S)(CH3)(cod) + CH4", "what": "Protolysis in the gas: the CH3S of CH3SH takes the place of CH3 on Pt, and that leaves with its H.", "abbreviations": {"cod": "1,5-cyclooctadiene, C8H12"}, "about": "One reaction of two uncharged molecules in the gas. The first is a precursor for atomic layer or chemical vapour deposition, a fragment of one or the product of its earlier exchanges, and the other a co-reactant, etchant, by-product or radical that it may meet. Such reactions run where doses overlap, and are only analogues of those on a surface. The reaction was listed by rule, so the same pair may react faster in another way, and its molecules may never have been made. Each is taken as a monomer, though some, such as BH3 and many of Al's, dimerise. Formulas show which atoms are joined, and no multiple bonds.", "method": {"program": "PySCF 2.15.1, in Gaussian basis sets with density fitting. Elements beyond Kr have scalar-relativistic core potentials, and lighter ones no relativity.", "search": "The learned potential OrbMol-v2 searched each molecule's shapes, conformers and spins. It sought the path from random guesses with the bonds half made, and by drawing the free molecules together, and followed each saddle down on both sides. Isomers of one complex are taken to interconvert freely.", "structures": "The lowest few forms of each molecule and the lowest path's saddles were relaxed in ωB97X-D3(BJ), in def2-TZVP with def2-SVP on C and H. So were that path's intermediates, and the reactants' complex and the deepest one where the potential binds them by over 34 kJ/mol, in one whole spin. That functional also gave the harmonic vibrations (by finite differences), the dipoles, the Mayer bond orders and the Hirshfeld charges, whose free atoms are spherical, spin-restricted Hartree–Fock ones.", "energies": "Single points on those structures in def2-TZVPD, with no counterpoise correction. ωB97M-V is the main method, and each molecule has the spin that is lowest in it. Open shells are unrestricted, and so is a singlet saddle, pair's complex or molecule with a partly filled d shell, where ωB97X-D3(BJ) finds that lower. Those states were tested for stability only in that functional, from which the others start. The d⁰ molecules of Cr, Ru and Os were tested too, unless a doubt says otherwise, but are taken as open shells only where all four functionals prefer that by 8 kJ/mol or more, since exact exchange favours it. Other singlet molecules are restricted and untested. r²SCAN has no exact exchange, and usually puts barriers too low. Spin–orbit coupling is left out, but for the levels of free O, OH and halogen atoms, which are from separate first-order PBE0 runs in our DFT code.", "thermal_terms": "Ideal gases at 1 bar, of rigid rotors with unscaled harmonic vibrations, each in one conformer. The entropy of modes under about 100 cm⁻¹ is damped by Grimme's formula. All the methods share these terms.", "rates": "Transition-state theory from the free reactants over each saddle, with Eckart's tunnelling. That is in series with their meeting, as hard spheres 5 Å across, and with the products' parting, by detailed balance with such a meeting (or for a single product, with its falling apart at kT/h). They're forward rates, in the limit of high pressure, with any complex in a steady state. An error of 10 kJ/mol changes one eightfold at 300 °C. The shared entropies' error can be tenfold too, and isn't in the spread."}, "known_errors": ["Against measurements on small molecules, ωB97M-V missed three of our five marks. Its reaction enthalpies are off by 7 kJ/mol on average (8%) in 27 cases with no transition metal, which passed, and by 20 (24%) in 14 with one, which missed. Its 16 rates of abstraction are off threefold on average, which passed. Its 12 other rates are off twentyfold, and their changes between like cases by 106%, which missed. The worst are its only two of transition metals: Ti(NMe2)4 with NH3 is ten million times too slow, for no known reason, and Fe(CO)4 with H2, which changes spin, 20,000 times too fast. Its 20 activation energies are off by 7 kJ/mol (42%), which missed. In that order CCSD(T), which lacks that Ti case, is off by 6%, 16%, elevenfold, eightfold and 21%. Four more cases have no calculated rate. Nearly all the rates are of silanes and germanes, and none is of Mo, W, Ru, Rh or Ir, nor of an exchange between centres, a silylation, an addition to an oxo or a transfer of O.", "In 47 random cases with a rate, most of them small, a separate search from other random starts gave one over ten times higher in 1 (2%), by 300,000 times, and over ten times lower in 2.", "DFT refines only the potential's lowest saddle for a stage, unless that fails. "], "molecules": {"Pt(CH3)2(cod)": {"spin": "singlet", "reacting_bonds": ["Pt–C 2.06 Å, order 0.93"], "charges_e": ["Pt +0.36"], "dipole_D": 3.82, "symmetry_number": 2}, "CH3SH": {"spin": "singlet", "reacting_bonds": ["H–S 1.34 Å, order 0.98"], "dipole_D": 1.59, "symmetry_number": 1}, "Pt(CH3S)(CH3)(cod)": {"spin": "singlet", "reacting_bonds": ["Pt–S 2.28 Å, order 0.94"], "charges_e": ["Pt +0.35"], "dipole_D": 4.3, "symmetry_number": 1}, "CH4": {"spin": "singlet", "reacting_bonds": ["H–C 1.10 Å, order 1.00"], "dipole_D": 0.0, "symmetry_number": 12}}, "reaction_enthalpy_at_298_K_kJ_mol": {"ωB97M-V": -101.4, "PW6B95-D3(BJ)": -111.3, "PBE0-D3(BJ)": -109.5, "r²SCAN-D4": -111.8, "range": "10.4 kJ/mol, 10% of their mean size", "signs": "agree"}, "of_which_zero_point_kJ_mol": 6.3, "reaction_entropy_at_298_K_J_mol_K": -35.1, "ωB97M-V_reaction_free_energy_at_1_bar_kJ_mol": {"100 °C": -88.0, "200 °C": -84.0, "300 °C": -79.9, "400 °C": -75.7}, "paths": [{"whole_spin": "singlet", "tries": 200, "path": "The lowest found. A lower one may exist.", "stages": [{"saddle_between": "the reactants' complex and the products' complex, by descents on the potential, whose saddle is like this one", "imaginary_mode_cm-1": "1285i", "enthalpy_over_the_free_reactants_at_298_K_kJ_mol": {"ωB97M-V": 106.3, "PW6B95-D3(BJ)": 100.5, "PBE0-D3(BJ)": 85.2, "r²SCAN-D4": 84.9, "range": "21.4 kJ/mol, 23% of their mean size", "signs": "agree"}, "of_which_zero_point_kJ_mol": -0.9, "entropy_at_298_K_J_mol_K": -176.3, "parting": ["Pt–C 2.29 Å, order 0.60", "H–S 1.64 Å, order 0.48"], "forming": ["Pt–S 2.63 Å, order 0.37", "H–C 1.50 Å, order 0.32"], "other_bonds_between_the_two": ["Pt–H 1.86 Å, order 0.18"], "charge_on_the_first_reactants_atoms_e": 0.14, "structure_Å": "Pt 0.00 0.00 0.00; C 1.46 1.08 -1.40; H 2.53 0.83 -1.34; H 1.31 2.05 -0.90; H 1.18 1.22 -2.46; C -1.48 0.75 -1.21; H -1.31 0.47 -2.26; H -2.47 0.38 -0.91; H -1.48 1.85 -1.15; C -1.36 -0.53 1.49; H -2.34 -0.77 1.06; C -1.04 0.87 1.58; H -1.81 1.56 1.21; C -0.13 1.50 2.62; H -0.68 1.64 3.57; H 0.13 2.51 2.25; C 1.16 0.70 2.85; H 1.02 -0.05 3.64; H 1.95 1.38 3.22; C 1.67 0.02 1.60; H 2.50 0.50 1.08; C 1.40 -1.30 1.27; H 2.07 -1.77 0.54; C 0.48 -2.23 2.01; H 1.02 -2.69 2.86; H 0.24 -3.05 1.32; C -0.84 -1.58 2.48; H -0.73 -1.13 3.48; H -1.59 -2.37 2.59; C -0.40 -1.78 -3.13; H -0.18 -2.63 -3.79; H -1.47 -1.79 -2.88; H -0.17 -0.86 -3.68; S 0.63 -1.94 -1.66; H 1.06 -0.36 -1.48"}]}], "rates": {"°C": [100, 200, 300, 400], "log10_rate_constant_cm3_per_molecule_and_s": {"ωB97M-V": [-30.0, -27.0, -24.9, -23.4], "PW6B95-D3(BJ)": [-29.2, -26.3, -24.4, -23.0], "PBE0-D3(BJ)": [-27.1, -24.6, -23.0, -21.8], "r²SCAN-D4": [-27.0, -24.6, -23.0, -21.8], "range": [3.0, 2.4, 1.9, 1.6]}, "ωB97M-V_log10_chance_per_collision": [-20.5, -17.6, -15.5, -14.1], "ωB97M-V_limited_at_300_°C_by": "a saddle", "ωB97M-V_tunnelling_factor_at_the_highest_saddle": [3.6, 2.1, 1.6, 1.4]}, "run_times": ["search over shapes, conformers and spins, with the learned potential OrbMol-v2, 2 runs (29 to 30 atoms): 107 to 180 s each on 16 vCPUs (AMD EPYC, Intel Xeon).", "ωB97X-D3(BJ) relaxations and vibrations, and single points in four functionals, in PySCF (29 atoms): 2,460 s on 8 vCPUs (AMD EPYC).", "search over shapes, conformers and spins, with the learned potential OrbMol-v2, 2 runs (5 to 6 atoms): 9 to 18 s each on 4 vCPUs (AMD EPYC, Intel Xeon).", "ωB97X-D3(BJ) relaxations and vibrations, and single points in four functionals, in PySCF, 2 runs (5 to 6 atoms): 15 to 39 s each on 4 vCPUs (AMD EPYC).", "ωB97X-D3(BJ) relaxations and vibrations, and single points in four functionals, in PySCF (30 atoms): 5,813 s on 16 vCPUs (AMD EPYC).", "search for a reaction's path, with the learned potential OrbMol-v2, 2 runs (35 atoms): 2,194 to 2,544 s each on 16 vCPUs (AMD EPYC).", "ωB97X-D3(BJ) saddle search and vibrations, and single points in four functionals, in PySCF (35 atoms): 6,110 s on 16 vCPUs (AMD EPYC)."]}